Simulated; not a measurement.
{"film": "amorphous In₂O₃", "defect": "an added N₂ molecule", "method": "Plane-wave PAW DFT in our DFT code, at the one k-point (¼, ¼, ¼) and at the film's own fixed lattice. r²SCAN found the structures, with the middle of a smooth cutoff at 330 eV in the searches and then at 540 eV. HSE06, DD-PBE0 and HISS are single points at those structures, at 510 eV. DD-PBE0 has 1/ε∞ = 0.243 of exact exchange, by the film's calculated ε∞, and HISS is a double range-separated hybrid. An even number of electrons was relaxed without spin, and then tested for a lower magnetic state in r²SCAN, but not in the hybrids. \"HSE06, relaxed\" is no single point, but has each structure converged again in HSE06. At each charge DFT relaxed starting structures about the site. Where a first round of those gave a form of the wanted sort, with an even number of electrons, a learned potential proposed more. The lowest form of that sort was taken, which needn't be the lowest in the cell. Where hops were searched, it then settled, step by step, into any lower minimum that it reaches with its charge kept, either over less than 0.2 eV or, if that minimum is no hop away, by a way no higher than its lowest hop. The film wasn't annealed about it. Only whole, neutral N₂ was searched. The first starts lay within about 3.5 Å of the chosen O, and were followed wherever they relaxed to. No dispersion correction was added, which would lower a molecule's energy in the film. Its turning and rattling are treated as harmonic vibrations, which is crude in a wide void. A hop moves the defect by over 1.5 Å, or changes which anions are bonded to each other. It keeps its charge all the way, and in r²SCAN has a barrier back of at least 0.15 eV. Ways on which the charge leaves for a band weren't aimed at, and don't count. A hop may only cross the void that it's in, and leaving that can take several times as much, so the lowest doesn't show how mobile it is. It starts beside its cell's widest void, so the barriers to leaving that are probably higher than those between narrower places. A hop's barrier is r²SCAN's highest saddle over the start, with no zero-point energy or correction for images. Where it has several, those within 0.1 eV of that one were tested too, and some lower ones, as where its prefactor is large. Its rate adds the waiting time over any of them that lengthens the wait by a quarter or more in some method. An untested one may still be the slowest. A rate is along that one way, and counts no time in any minimum but the start. A hop's end may fall further. A single hop may be undone, so these aren't the activation energies of diffusion. Rates are from harmonic transition-state theory with quantum modes and no thermal expansion, times Skodje and Truhlar's tunnelling factor for a parabolic barrier. A prefactor is one saddle's rate divided by exp(−barrier/kT), so it includes the zero-point energy, which the barrier leaves out. Every method's rate has r²SCAN's prefactor, in which any other mode within 15 cm⁻¹ of zero counts as 15. A hop is a site's lowest of its sort in r²SCAN, even where the defect would sooner ionise. A site has no value where none of that sort was converged, and may have none where its search suggests a lower one, so those that have one needn't be typical. Nor has it one in a method in which the hop is shallow, with a filled level at its start or a counted saddle over the conduction edge or within 0.3 eV of it. Of a site's hops that end with the same sort of bonds among anions, only the lowest counts, and none does where a lower way was left unjoined. Two sites that lead to one form and hop count once. Each quantity is over the sites that have it in all the methods shown, if there are at least four, and a method that lacks over a fifth of its sites isn't shown. Any groups are by the metals about the defect's anion at the start.", "film's_making": "The film is modelled by 7 cubic, periodic and stoichiometric cells of 180 atoms, with no surface and no hydrogen of their own. A learned potential cooled each from a melt, at 30 K/ps from 1,900 to 700 K, at no pressure. Most compositions were cooled more slowly, but those like this one then tend to crystallise. 5 more of this film's cells were dropped for beginning to crystallise. r²SCAN relaxed the cells to zero pressure, though a cube keeps a shear stress of about 1 GPa, and aged them: it put a vacancy (neutral, and +2) or a proton at each O, or a hydride beside each metal atom, relaxed, undid that and relaxed again, and kept any form that was over 0.04 eV lower with no O–O or metal–metal bond. A wider search can still find lower ones. A sputtered or ALD film isn't made so, and its structure may differ.", "known_errors": {"hops": "At 14 sites of seven such defects in two compositions, r²SCAN's search was repeated with about twice the starts and paths. Two, of F and Cl in an O's place, found lower starts and hadn't ended. Of the others' 14 lowest barriers, eight stayed within 0.05 eV, and six fell, by 3 to 23%, so a lower hop is often missed. Converged again in cells four times as large, in r²SCAN at the lower cutoff, 13 barriers moved by 0.06 eV (root mean square; 4% of their mean), and one of them by about 20%. Another, which moves 26 atoms, didn't converge there. At the same structures, 94 r²SCAN barriers, none of them O₂'s, differed in VASP by 0.05 eV (root mean square; 4% of their mean), and the oxide ion's by 9%. Against the RPA at the same structures, 131 barriers of F, Cl, N₂ and the oxide ion differed by 8% in r²SCAN, 4% in HSE06, 5% in DD-PBE0 and 14% in HISS (root mean squares, over their mean of 1.3 eV). These defects' prefactors weren't tested, and nor was the harmonic approximation."}, "lab_check": {"hops": "We know of no measured barrier or rate that is surely this defect's, so these values are unchecked."}, "density_g/cm³": 6.77, "sites": "7 in 7 cells, each an O that was chosen beside its cell's widest void", "sites_at_which_a_hop_was_found,_by_charge": {"0": 7}, "the barrier of the lowest hop found at charge 0 (N₂ moves to another place), in eV": {"sites": 5, "mean": {"r²SCAN": 1.48, "HSE06": 1.48, "DD-PBE0": 1.49, "HISS": 1.51, "HSE06, relaxed": 1.49}, "standard_deviation": {"r²SCAN": 0.53, "HSE06": 0.55, "DD-PBE0": 0.55, "HISS": 0.59, "HSE06, relaxed": 0.56}, "least": {"r²SCAN": 0.62, "HSE06": 0.58, "DD-PBE0": 0.58, "HISS": 0.55, "HSE06, relaxed": 0.57}, "most": {"r²SCAN": 1.98, "HSE06": 1.93, "DD-PBE0": 1.93, "HISS": 2.04, "HSE06, relaxed": 1.92}, "note": "Those that have it needn't be typical."}, "log10 of the rate per second of the lowest hop found at charge 0 (N₂ moves to another place), at 100 °C": {"sites": 4, "mean": {"r²SCAN": -6.9, "HSE06": -7.2, "DD-PBE0": -7.2, "HISS": -7.7, "HSE06, relaxed": -7.3}, "standard_deviation": {"r²SCAN": 7.8, "HSE06": 8.3, "DD-PBE0": 8.3, "HISS": 9.1, "HSE06, relaxed": 8.4}}, "log10 of the rate per second of the lowest hop found at charge 0 (N₂ moves to another place), at 250 °C": {"sites": 4, "mean": {"r²SCAN": -1.4, "HSE06": -1.6, "DD-PBE0": -1.6, "HISS": -1.9, "HSE06, relaxed": -1.6}, "standard_deviation": {"r²SCAN": 5.5, "HSE06": 5.9, "DD-PBE0": 5.9, "HISS": 6.5, "HSE06, relaxed": 6.0}}, "log10 of the rate per second of the lowest hop found at charge 0 (N₂ moves to another place), at 400 °C": {"sites": 4, "mean": {"r²SCAN": 1.7, "HSE06": 1.5, "DD-PBE0": 1.5, "HISS": 1.3, "HSE06, relaxed": 1.5}, "standard_deviation": {"r²SCAN": 4.2, "HSE06": 4.6, "DD-PBE0": 4.6, "HISS": 5.0, "HSE06, relaxed": 4.7}}}